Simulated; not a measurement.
{"material": "Pnma CaMnO₃(001) on P2₁/m ZrSe₃(001)", "family": "junctions of semiconductors and insulators", "design": {"substrate": "ZrSe3", "film": "CaMnO3", "fit": 1}, "method": "One abrupt interface between two stoichiometric slabs in vacuum, at 0 K, with the film strained to the substrate. Indices are on the axes of each space group's standard setting. Each crystal was relaxed beforehand in r²SCAN+rVV10 in VASP. The learned potential PET-MAD ranked its faces and endings, and with D3 chose the arrangement, and but for magnetic metals and some other magnets set the film's thinning and inner displacements and each slab's far face, which DFT holds as they are. r²SCAN+rVV10 in our DFT code (PAW, 480 eV, dipole correction) relaxed up to 6 Å on each side of the interface, and the same atoms of each slab alone, for up to three pairs of endings. The values are those of the pair with the highest work of separation less the cost of its two cuts, which is the potential's less what the bare slabs gain in DFT. Band edges are those of the unstrained bulk crystals in HSE06, plus any spin–orbit shift from r²SCAN in VASP, lined up by the atoms' potentials in each slab's middle, and followed to the interface along any field there.", "check_against_measurements": {"summary": "The valence offsets were compared with published measurements on 103 pairs, whatever face was measured, and the conduction offsets on 40, many of them derived from measured gaps. They were 0.91 and 0.93 eV off (root mean square). Half of the valence offsets were within 0.38 eV, but 19 missed by over 1 eV, and the worst by 3.9 eV. Sorted afterwards, those with a face that is said to be made neutral by a partly filled plane, or with a warning of a field, did no better than predicting no change, and those with a gap of over 6 eV were about 1.2 eV off. The work and the dipole are unchecked. About a fifth of the library was added after this comparison: most of its magnets, ordered alloys and semimetals, every crystal of over 24 atoms, and those with Pr, Nd or a noble gas.", "properties": {"valence offset": {"bar": "missed, with a mean error in a change of 0.92 eV, against a bar of 0.35 and 1.76 for predicting no change", "least_change_taken_as_resolved": "0.95 eV"}, "conduction offset": {"bar": "missed, with a mean error in a change of 0.70 eV, against a bar of 0.35 and 1.42 for predicting no change", "least_change_taken_as_resolved": "0.95 eV"}}}, "warnings": ["Real CaMnO₃ has another antiferromagnetic order than this one.", "HSE06 can miss a magnet's gap by over 1 eV. It makes those of iron(III)'s and chromium(III)'s oxides too wide, and those of manganese(II)'s compounds too narrow.", "Nothing tests whether the two crystals would react, or whether this interface could be grown. Other faces, endings or oxygen contents can give very different values."], "substrate": {"formula": "ZrSe3", "space_group": "P2_1/m", "lattice_lengths_A": [5.418, 3.761, 9.544], "face": "(001)", "cells_in_the_ending": 1, "outer_planes_before_relaxing": "Se₂, Zr at 1.7 Å, Se at 2.6 Å", "hse06_gap_eV": 0.95, "r2scan_rvv10_gap_without_spin_orbit_coupling_eV": 0.56, "spin_orbit_coupling_included": true, "bare_ionisation_energy_eV": 5.71, "bare_electron_affinity_eV": 4.77}, "film": {"formula": "CaMnO3", "space_group": "Pnma", "lattice_lengths_A": [5.281, 7.41, 5.243], "face": "(001)", "cells_in_the_ending": 1, "outer_planes_before_relaxing": "O₂, O at 0.7 Å, Ca₂Mn₂ at 1.1 Å, O at 1.5 Å", "note": "The lattice lengths are the unstrained crystal's, and the bare levels the strained film's.", "hse06_gap_eV": 1.91, "r2scan_rvv10_gap_without_spin_orbit_coupling_eV": 1.12, "spin_orbit_coupling_included": false, "bare_ionisation_energy_eV": 7.3, "bare_electron_affinity_eV": 5.39}, "fit": "1 cell of CaMnO₃(001) on 2 of ZrSe₃(001), with [100] along [100], in 40.8 Å² and 138 atoms; the film is strained by +2.6% and +1.5% in the plane and −1.2% along its normal", "values": {"valence_offset_eV": -1.3, "conduction_offset_eV": -0.33, "work_of_separation_J_per_m2": 0.42, "shortest_distance_across_A": 3.28, "interface_dipole_eV": 0.29, "alignment": "staggered (type II), with the lower conduction edge in CaMnO₃ and the higher valence edge in ZrSe₃"}, "standard_errors": {}, "definitions": {"valence_offset_eV": "The film's valence edge less the substrate's.", "conduction_offset_eV": "The film's conduction edge less the substrate's.", "work_of_separation_J_per_m2": "The energy to part the interface into two relaxed slabs, with the film still strained.", "shortest_distance_across_A": "The shortest distance between an atom of the substrate and one of the film.", "interface_dipole_eV": "How far joining raises the film's levels against the substrate's, from where a common vacuum level puts them."}, "search": ["the learned potential PET-MAD, with D3's dispersion, relaxed 32 placings, and has a work of separation of 0.23 J/m² for this one", "ZrSe₃ ends, before relaxing and in one cell of its face, in Se₂, Zr at 1.7 Å, Se at 2.6 Å", "CaMnO₃ ends, before relaxing and in one cell of its face, in O₂, O at 0.7 Å, Ca₂Mn₂ at 1.1 Å, O at 1.5 Å", "the potential has no spin, and was given Ge in place of Mn"], "other_endings": [], "bonding": "shortest distance across 3.28 Å (O–Se, the film's atom first); contacts within 1.17 times their covalent radii and 0.7 Å of both atoms' shortest: Ca–Se 4.9 per nm² at 3.30 Å", "magnetism": ["bulk CaMnO₃ is antiferromagnetic, with 2.7 µB on Mn, which came lowest from 4 collinear starts in VASP's r²SCAN before it was relaxed, by 2 meV for each magnetic atom; longer and non-collinear orders weren't tried, and the real crystal's may differ", "in our DFT code's spheres, which differ from VASP's, its magnetic atoms nearest the interface have 2.2 µB on Mn, against 2.2 µB on Mn at the bare face; inside the slab they have 2.5 µB on Mn", "CaMnO₃'s cells are counted as magnetic ones, and its slab's moments needn't cancel", "with spins started as in the bulk, the joined cell has 0.0 µB, and its parts 0.0"], "moments_of_the_structures_atoms_bohr_magnetons": [0.0, -0.0, -0.0, -0.0, 0.0, 0.0, 0.0, 0.0, -0.0, -0.0, -0.0, -0.0, 0.0, 0.0, 0.0, 0.0, 0.0, -0.0, -0.0, 0.0, -0.0, 0.0, -0.0, -0.0, 0.0, 0.0, -0.0, -0.0, 0.0, 0.0, 0.0, 0.0, -0.0, -0.0, -0.0, -0.0, 0.0, 0.0, 0.0, 0.0, -0.0, 0.0, -0.0, -0.0, 0.0, -0.0, -0.0, 0.0, -0.08, 0.08, -0.0, 0.0, 2.3, -2.31, 0.0, -0.0, -0.04, 0.03, -0.02, 0.02, 0.0, -0.0, 2.5, -2.49, 0.0, 0.0, -0.04, 0.04, -0.04, 0.04, -0.0, -0.0, 2.49, -2.48, 0.0, -0.0, -0.05, 0.04, -0.04, 0.03, -0.0, -0.0, 2.48, -2.47, -0.0, -0.0, -0.04, 0.04, -0.04, 0.04, -0.0, -0.0, 2.48, -2.47, -0.0, -0.0, -0.04, 0.04, -0.04, 0.04, -0.0, -0.0, 2.48, -2.47, -0.0, -0.0, -0.04, 0.03, -0.05, 0.04, -0.0, 0.0, 2.48, -2.47, -0.0, -0.0, -0.05, 0.05, -0.04, 0.05, -0.0, 0.0, 2.46, -2.45, -0.0, -0.0, -0.01, 0.01, -0.04, 0.04, -0.0, 0.0, 2.24, -2.24, 0.0, -0.0, -0.08, 0.08], "structure": {"cell_A": [[0.0, 5.418, 0.0], [-7.522, 0.0, 0.0], [0.0, 0.0, 64.0]], "symbols": "Se Se Zr Se Se Zr Se Se Se Se Zr Se Se Zr Se Se Se Se Zr Se Se Zr Se Se Se Se Zr Se Se Zr Se Se Se Se Zr Se Se Zr Se Se Se Se Zr Se Se Zr Se Se O O O Ca Mn Mn Ca O O O O O O Ca Mn Mn Ca O O O O O O Ca Mn Mn Ca O O O O O O Ca Mn Mn Ca O O O O O O Ca Mn Mn Ca O O O O O O Ca Mn Mn Ca O O O O O O Ca Mn Mn Ca O O O O O O Ca Mn Mn Ca O O O O O O Ca Mn Mn Ca O O O", "substrate_atoms": 48, "positions_from_the_learned_potential_A": [[-2.82, 5.23, 6.86], [-2.83, 2.16, 6.88], [-0.94, 0.98, 8.5], [-0.94, 3.69, 9.49], [-2.82, 0.98, 10.49], [-2.82, 3.69, 11.47], [-0.94, 2.49, 13.08], [-0.94, 4.84, 13.13], [-2.82, 1.06, 16.31], [-2.82, 3.41, 16.37], [-0.94, 2.21, 17.98], [-0.94, 4.92, 18.95], [-2.82, 2.21, 19.96], [-2.82, 4.92, 20.94], [-0.94, 3.72, 22.54], [-0.94, 0.66, 22.6], [-2.82, 2.29, 25.78], [-2.82, 4.64, 25.83], [-0.94, 3.45, 27.44], [-0.94, 0.75, 28.42], [-2.82, 3.44, 29.42], [-2.81, 0.74, 30.41], [-0.94, 4.9, 31.89], [-0.94, 1.82, 32.18], [-6.58, 5.23, 6.86], [-6.59, 2.16, 6.88], [-4.7, 0.98, 8.5], [-4.7, 3.69, 9.49], [-6.58, 0.98, 10.49], [-6.58, 3.69, 11.47], [-4.7, 2.49, 13.08], [-4.7, 4.84, 13.13], [-6.58, 1.06, 16.31], [-6.58, 3.41, 16.37], [-4.7, 2.21, 17.98], [-4.7, 4.92, 18.95], [-6.58, 2.21, 19.96], [-6.58, 4.92, 20.94], [-4.7, 3.72, 22.54], [-4.7, 0.66, 22.6], [-6.58, 2.29, 25.78], [-6.58, 4.64, 25.83], [-4.7, 3.45, 27.44], [-4.7, 0.75, 28.42], [-6.58, 3.44, 29.42], [-6.59, 0.74, 30.4], [-4.7, 4.93, 31.91], [-4.7, 1.85, 32.12], [-2.93, 1.44, 57.14], [-6.48, 1.43, 57.14], [-0.95, 5.15, 56.52], [-4.71, 2.68, 56.32], [-6.64, 0.06, 56.06], [-2.78, 0.07, 56.06], [-0.95, 2.55, 56.52], [-4.7, 5.06, 55.95], [-2.6, 3.72, 55.19], [-6.81, 3.72, 55.2], [-2.58, 0.99, 54.51], [-6.84, 0.99, 54.51], [-4.71, 2.5, 53.96], [-0.95, 5.06, 53.6], [-6.59, 2.63, 53.6], [-2.82, 2.63, 53.61], [-4.7, 0.12, 53.53], [-0.94, 2.74, 53.24], [-3.08, 4.19, 52.51], [-6.33, 4.2, 52.51], [-3.08, 1.51, 52.05], [-6.33, 1.51, 52.04], [-0.95, 0.02, 51.31], [-4.69, 2.87, 51.04], [-6.59, 5.36, 50.99], [-2.83, 5.36, 50.99], [-0.96, 2.43, 50.94], [-4.7, 5.28, 50.66], [-2.58, 3.81, 49.9], [-6.85, 3.78, 49.91], [-2.59, 1.1, 49.48], [-6.85, 1.07, 49.47], [-4.7, 2.58, 48.72], [-0.96, 5.14, 48.45], [-6.59, 2.65, 48.4], [-2.83, 2.65, 48.4], [-4.69, 0.16, 48.35], [-0.95, 2.72, 48.07], [-3.06, 4.2, 47.31], [-6.33, 4.23, 47.33], [-3.07, 1.49, 46.89], [-6.32, 1.52, 46.88], [-0.95, 0.02, 46.13], [-4.69, 2.87, 45.86], [-6.59, 5.36, 45.81], [-2.83, 5.36, 45.81], [-0.96, 2.43, 45.75], [-4.7, 5.28, 45.48], [-2.58, 3.81, 44.72], [-6.85, 3.78, 44.73], [-2.59, 1.1, 44.3], [-6.85, 1.07, 44.29], [-4.7, 2.58, 43.54], [-0.96, 5.14, 43.27], [-6.59, 2.65, 43.22], [-2.83, 2.65, 43.22], [-4.69, 0.16, 43.16], [-0.95, 2.72, 42.89], [-3.06, 4.2, 42.13], [-6.33, 4.23, 42.14], [-3.07, 1.49, 41.71], [-6.32, 1.52, 41.7], [-0.95, 0.02, 40.95], [-4.69, 2.87, 40.68], [-6.59, 5.36, 40.63], [-2.83, 5.36, 40.63], [-0.96, 2.43, 40.57], [-4.7, 5.28, 40.3], [-2.57, 3.78, 39.58], [-6.84, 3.78, 39.58], [-2.58, 1.11, 39.1], [-6.84, 1.1, 39.1], [-4.71, 2.57, 38.36], [-0.95, 5.16, 38.13], [-6.59, 2.68, 38.02], [-2.83, 2.68, 38.01], [-4.71, 0.24, 38.0], [-0.94, 2.78, 37.67], [-3.04, 4.32, 37.12], [-6.37, 4.32, 37.13], [-3.07, 1.62, 36.39], [-6.34, 1.62, 36.39], [-0.95, 0.27, 35.75], [-4.71, 2.9, 35.09], [-6.57, 5.29, 35.6], [-2.84, 5.29, 35.6], [-0.94, 2.66, 35.29], [-4.71, 0.0, 35.24], [-2.67, 3.96, 34.46], [-6.74, 3.96, 34.46]], "relaxed_positions_A": [[-2.82, 5.23, 6.86], [-2.83, 2.16, 6.88], [-0.94, 0.98, 8.5], [-0.94, 3.69, 9.49], [-2.82, 0.98, 10.49], [-2.82, 3.69, 11.47], [-0.94, 2.49, 13.08], [-0.94, 4.84, 13.13], [-2.82, 1.06, 16.31], [-2.82, 3.41, 16.37], [-0.94, 2.21, 17.98], [-0.94, 4.92, 18.95], [-2.82, 2.21, 19.96], [-2.82, 4.92, 20.94], [-0.94, 3.72, 22.54], [-0.94, 0.66, 22.6], [-2.82, 2.29, 25.78], [-2.82, 4.64, 25.83], [-0.94, 3.45, 27.44], [-0.94, 0.75, 28.41], [-2.82, 3.44, 29.43], [-2.82, 0.73, 30.41], [-0.94, 4.9, 31.9], [-0.94, 1.82, 32.18], [-6.58, 5.23, 6.86], [-6.59, 2.16, 6.88], [-4.7, 0.98, 8.5], [-4.7, 3.69, 9.49], [-6.58, 0.98, 10.49], [-6.58, 3.69, 11.47], [-4.7, 2.49, 13.08], [-4.7, 4.84, 13.13], [-6.58, 1.06, 16.31], [-6.58, 3.41, 16.37], [-4.7, 2.21, 17.98], [-4.7, 4.92, 18.95], [-6.58, 2.21, 19.96], [-6.58, 4.92, 20.94], [-4.7, 3.72, 22.54], [-4.7, 0.66, 22.6], [-6.58, 2.29, 25.78], [-6.58, 4.64, 25.83], [-4.7, 3.45, 27.44], [-4.7, 0.74, 28.42], [-6.58, 3.44, 29.43], [-6.58, 0.73, 30.41], [-4.7, 4.92, 31.93], [-4.7, 1.84, 32.15], [-2.93, 1.5, 57.08], [-6.48, 1.48, 57.07], [-0.95, 5.2, 56.45], [-4.71, 2.73, 56.25], [-6.63, 0.11, 55.99], [-2.78, 0.12, 56.0], [-0.94, 2.6, 56.45], [-4.7, 5.12, 55.89], [-2.59, 3.77, 55.13], [-6.81, 3.78, 55.14], [-2.57, 1.04, 54.45], [-6.83, 1.04, 54.45], [-4.71, 2.56, 53.89], [-0.94, 5.11, 53.53], [-6.59, 2.68, 53.53], [-2.82, 2.68, 53.54], [-4.7, 0.17, 53.46], [-0.94, 2.79, 53.18], [-3.08, 4.24, 52.44], [-6.33, 4.25, 52.45], [-3.08, 1.56, 51.99], [-6.33, 1.56, 51.98], [-0.95, 0.07, 51.25], [-4.69, 2.92, 50.98], [-6.59, 5.41, 50.92], [-2.82, 5.41, 50.92], [-0.96, 2.48, 50.87], [-4.7, 5.33, 50.6], [-2.58, 3.86, 49.84], [-6.85, 3.83, 49.85], [-2.58, 1.15, 49.42], [-6.84, 1.12, 49.41], [-4.7, 2.63, 48.66], [-0.96, 5.19, 48.39], [-6.59, 2.7, 48.33], [-2.82, 2.7, 48.33], [-4.69, 0.21, 48.28], [-0.95, 2.77, 48.01], [-3.06, 4.26, 47.25], [-6.33, 4.29, 47.26], [-3.07, 1.55, 46.83], [-6.32, 1.58, 46.82], [-0.95, 0.07, 46.07], [-4.69, 2.92, 45.8], [-6.59, 5.41, 45.74], [-2.82, 5.41, 45.74], [-0.96, 2.48, 45.69], [-4.7, 5.33, 45.41], [-2.58, 3.86, 44.65], [-6.85, 3.83, 44.67], [-2.58, 1.15, 44.24], [-6.84, 1.12, 44.22], [-4.7, 2.63, 43.48], [-0.96, 5.19, 43.21], [-6.59, 2.7, 43.15], [-2.82, 2.7, 43.15], [-4.69, 0.21, 43.1], [-0.95, 2.77, 42.82], [-3.06, 4.26, 42.06], [-6.33, 4.29, 42.08], [-3.07, 1.55, 41.65], [-6.32, 1.58, 41.63], [-0.95, 0.07, 40.89], [-4.69, 2.92, 40.61], [-6.59, 5.41, 40.56], [-2.82, 5.41, 40.56], [-0.96, 2.48, 40.51], [-4.7, 5.33, 40.23], [-2.57, 3.84, 39.52], [-6.84, 3.83, 39.53], [-2.58, 1.14, 39.03], [-6.83, 1.14, 39.03], [-4.71, 2.65, 38.28], [-0.94, 5.18, 38.09], [-6.59, 2.69, 37.98], [-2.83, 2.69, 37.97], [-4.71, 0.31, 37.92], [-0.95, 2.81, 37.68], [-3.01, 4.38, 37.07], [-6.4, 4.38, 37.07], [-3.02, 1.67, 36.41], [-6.39, 1.67, 36.41], [-0.95, 0.14, 35.64], [-4.71, 2.88, 35.28], [-6.58, 5.23, 35.53], [-2.83, 5.23, 35.53], [-0.94, 2.58, 35.39], [-4.71, -0.02, 35.28], [-2.7, 3.87, 34.48], [-6.71, 3.87, 34.48]], "largest_force_eV_per_A": 0.027}, "run_times": ["structure search with the learned potential PET-MAD and D3 (138 atoms): 328 s on 16 vCPUs (AMD EPYC).", "r²SCAN+rVV10 potentials and edges of a bulk crystal in our DFT code, 2 runs (8 to 20 atoms): 10 to 11 s each on 16 vCPUs (AMD EPYC).", "HSE06 band edges of a bulk crystal in our DFT code, 2 runs (8 to 20 atoms): 9 to 27 s each on 16 vCPUs (AMD EPYC).", "r²SCAN+rVV10 relaxation of a slab in our DFT code, 4 runs (48 to 138 atoms): 86 to 3,177 s each on 16 vCPUs (AMD EPYC, Intel Xeon).", "r²SCAN+rVV10 single point of a slab in our DFT code (138 atoms): 447 s on 60 vCPUs (AMD EPYC).", "r²SCAN+rVV10 single point of a slab in our DFT code, 2 runs (48 to 90 atoms): 65 to 205 s each on 16 vCPUs (AMD EPYC)."]}